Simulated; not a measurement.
{"formula": "Zr4Pd3Pt", "space_group": "Pm", "property": "orbital make-up of the electronic states", "method": {"name": "r²SCAN, with Löwdin's projections of the states", "program": "our DFT code", "known_error": "In our tests on 61 crystals, our DFT code and VASP agreed within 0.05 eV on a centre and 1 point on a share nine times in ten, but another choice of orbitals often changes a share by 10 to 60% of itself, and typically moves a centre by 0.1 eV, or by 0.3 for an early metal's d and 0.7 for a metal's p."}, "notes": ["Our DFT code projects the states on free atoms' orbitals, made orthogonal by Löwdin's method, and our own script averages over energy, so counts and shares are approximate.", "A shell's centre is the mean energy of the middle 80% of its filled states, over all its element's atoms, and its marks are the means around their 10% and 90% points. Its count includes its share of the bonds, so a formally empty shell has one too.", "Energies are from the Fermi level, and states are counted down to −12 eV, or −17 for Zr 4d. A shell may have gaps between its marks, so its centre is a mean and needn't be a level. Weight in a distant band can pull a mark far out, and the centre too.", "Densities of states are of both spins, and are converged to about 5%, except beside narrow peaks and in dips. Those at the Fermi level are averaged over about 0.1 eV, so beside a steep edge they take in its tail.", "The rest of the states lies in shells that aren't named, such as most elements' outer s, or in no orbital, as between the atoms. Most metals' empty p shells aren't projected on, so their neighbours' counts and shares take in part of that weight.", "These states are calculated without spin–orbit coupling, which would split Pt 5d."], "structure": {"cell": {"a": 5.418, "b": 4.41, "c": 6.372, "beta": 90.04}, "sites": [["Zr", "1a", 0, 0, 0], ["Zr", "1a", 0.2038, 0, 0.495], ["Zr", "1b", 0.4921, 0.5, 0.8538], ["Zr", "1b", 0.7087, 0.5, 0.3535], ["Pd", "1a", 0.5141, 0, 0.1289], ["Pd", "1a", 0.6928, 0, 0.634], ["Pd", "1b", 0.0029, 0.5, 0.723], ["Pt", "1b", 0.1959, 0.5, 0.2209]], "relaxed_in": "r²SCAN", "starting_structure": "a guess, made by putting other elements into another crystal's structure, and relaxing or resizing it with learned potentials"}, "values": {"filled_shells": {"Zr 4d": {"electrons_per_atom": 2.9, "centre_eV": -2.44, "lower_mark_eV": -5.2, "upper_mark_eV": -0.3}, "Pd 4d": {"electrons_per_atom": 9.1, "centre_eV": -4.01, "lower_mark_eV": -5.1, "upper_mark_eV": -2.8}, "Pt 5d": {"electrons_per_atom": 8.8, "centre_eV": -4.28, "lower_mark_eV": -5.3, "upper_mark_eV": -2.8}}, "states_at_the_fermi_level_per_eV_per_atom": 0.71, "mean_states_per_eV_per_atom_in_ranges_from_the_fermi_level": {"−1.5 to 0 eV": 0.62, "−0.3 to 0 eV": 0.7, "0 to 0.3 eV": 0.83, "0 to 1.5 eV": 1.02}, "shares_at_the_fermi_level_percent": {"Zr 4d": 69, "Pd 4d": 7, "Pt 5d": 2, "the rest": 21}, "states_at_the_fermi_level_per_eV_per_atom_of_its_element": {"Zr 4d": 0.98, "Pd 4d": 0.14, "Pt 5d": 0.12}}, "ground_state": {"method": "r²SCAN", "program": "our DFT code", "energy_above_hull_meV_per_atom": 6, "magnetic_order": "none"}, "notes_on_the_results": {"notes": ["Within 1.5 eV of the Fermi level the density of states, per eV and atom and averaged over about 0.1 eV, is highest (1.37) at +1.15 eV. Within 1.5 eV of the Fermi level it is lowest (0.39) at the lower end of that range."]}, "run_times": {"this_property": ["Our DFT code, r²SCAN single point with density of states (8 atoms, 336 k-points, 1,980-point k-mesh for the density of states): 55 s on 16 vCPUs (AMD EPYC)."]}}